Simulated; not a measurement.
{"formula": "Sr2GeAs2", "space_group": "P2_1/c", "property": "Bader charges", "method": {"name": "r²SCAN+rVV10, with Bader's analysis of the density", "program": "our DFT code", "known_error": "In our tests on over 100 crystals, our DFT code's and VASP's mean charges of an element differed by 0.01 e in the median, and by about 0.3 e at most, in perchlorates, where our DFT code's match a calculation with all the electrons."}, "notes": ["Sites are numbered by element in the order of the structure's list, and are given only where an element's atoms differ by 0.05 e or more.", "A Bader charge is not an oxidation state: in a salt it's usually smaller, and in an alloy it also counts how the atoms share the space.", "Our own script averages the atoms' charges, and gives any maximum of the density on a bond between two like atoms of a non-metal or metalloid to those atoms."], "caution": "The crystal's structure or ground state is in some doubt; see the notes after the results.", "values": {"mean_charges_e": {"Sr": 1.42, "Ge": -0.1, "As": -1.37}, "charges_of_unlike_sites_e": {"Sr1": 1.44, "Sr2": 1.39}, "mean_basin_volumes_Å3": {"Sr": 20.0, "Ge": 22.5, "As": 37.3}}, "structure": {"cell": {"a": 8.398, "b": 9.217, "c": 7.36, "beta": 105.68}, "sites": [["Sr", "4e", 0, 0.1365, 0.2532], ["Sr", "4e", 0.4766, 0.6635, 0.1041], ["Ge", "4e", 0.3576, 0.0385, 0.9797], ["As", "4e", 0.231, 0.606, 0.6726], ["As", "4e", 0.243, 0.1093, 0.6592]], "relaxed_in": "r²SCAN+rVV10", "starting_structure": "a guess, made by putting other elements into another crystal's structure, and relaxing or resizing it with learned potentials"}, "ground_state": {"method": "r²SCAN+rVV10", "program": "our DFT code", "energy_above_hull_meV_per_atom": 23, "magnetic_order": "none"}, "notes_on_the_results": {"notes": ["The remaining notes are on the crystal's structure and ground state.", "At its size, the gap in r²SCAN+rVV10 is typically 20 to 40% too narrow, by our tests, and can be under half the real one."]}, "run_times": {"this_property": ["Our DFT code, r²SCAN+rVV10 single point with Bader charges (20 atoms, 72 k-points): 17 s on 16 vCPUs (AMD EPYC)."]}}